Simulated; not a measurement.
{"formula": "Fr5Rb3H8", "space_group": "R-3m", "property": "Bader charges", "method": {"name": "r²SCAN+rVV10, with Bader's analysis of the density", "program": "our DFT code", "known_error": "In our tests on over 100 crystals, our DFT code's and VASP's mean charges of an element differed by 0.01 e in the median, and by about 0.3 e at most, in perchlorates, where our DFT code's match a calculation with all the electrons."}, "notes": ["A Bader charge is not an oxidation state: in a salt it's usually smaller, and in an alloy it also counts how the atoms share the space.", "Our own script averages the atoms' charges, and gives any maximum of the density on a bond between two like atoms of a non-metal or metalloid to those atoms.", "The values leave out spin–orbit coupling.", "The remaining notes are on the crystal's structure and ground state.", "Nearly all the compounds of Fr from which the hull is built are copies of like elements' compounds, so a missing competing phase is likelier than usual.", "The gap in r²SCAN+rVV10 is typically 20 to 30% too narrow, by our tests."], "structure": {"cell": {"a": 8.808, "c": 21.712}, "sites": [["Fr", "3a", 0, 0, 0], ["Fr", "3b", 0, 0, 0.5], ["Fr", "9d", 0.5, 0, 0.5], ["Rb", "9e", 0.5, 0, 0], ["H", "6c", 0, 0, 0.2569], ["H", "18h", 0.1618, 0.8382, 0.5881]], "relaxed_in": "r²SCAN+rVV10", "starting_structure": "a guess, made by putting other elements into another crystal's structure, with its cell estimated from like compounds, by learned potentials and a fit to DFT's volumes"}, "values": {"mean_charges_e": {"Fr": 0.75, "Rb": 0.78, "H": -0.76}, "mean_basin_volumes_Å3": {"Fr": 46.0, "Rb": 32.4, "H": 19.9}}, "ground_state": {"method": "r²SCAN+rVV10", "program": "our DFT code", "energy_above_hull_meV_per_atom": 10, "magnetic_order": "none"}, "run_times": {"this_property": ["Our DFT code, r²SCAN+rVV10 single point with Bader charges (16 atoms, 108 k-points): 20 s on 16 vCPUs (Intel Xeon)."]}}